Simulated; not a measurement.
{"material": "P6/mmm NbB₂(10-11) on I-42d CuGaTe₂(110)", "family": "metals on semiconductors and insulators", "design": {"substrate": "CuGaTe2", "film": "NbB2", "fit": 1}, "method": "One abrupt interface between two stoichiometric slabs in vacuum, at 0 K, with the film strained to the substrate. Indices are on the axes of each space group's standard setting. Each crystal was relaxed beforehand in r²SCAN+rVV10 in VASP. The learned potential PET-MAD ranked its faces and endings, and with D3 chose the arrangement, and but for magnetic metals and some other magnets set the film's thinning and inner displacements and each slab's far face, which DFT holds as they are. r²SCAN+rVV10 in our DFT code (PAW, 480 eV, dipole correction) relaxed up to 6 Å on each side of the interface, and the same atoms of each slab alone, for up to three pairs of endings. The values are those of the pair with the highest work of separation less the cost of its two cuts, which is the potential's less what the bare slabs gain in DFT. Band edges are those of the unstrained bulk crystals in HSE06, plus any spin–orbit shift from r²SCAN in VASP, lined up by the atoms' potentials in each slab's middle, and followed to the interface along any field there.", "check_against_measurements": {"summary": "The barriers were compared with published measurements on 249 pairs, whatever face was measured and with a pair's two barriers related by its measured gap, and were 0.45 eV off for electrons and 0.53 for holes (root mean square), with the largest misses on wide gaps. Their differences between two substrates under one metal beat predicting none, though for electrons only narrowly without the gaps of over 5 eV, but those between two metals on one substrate didn't: they were 0.44 eV off against 0.38, though 70% of those measured at 0.2 eV or more had the right sign. The works were compared with those of 62 pairs, mostly from liquid drops on ceramics or glass and then raised by 28% (the median by which the solid metals' calculated surface energies exceed their liquids' measured surface tensions), and were 0.76 J/m² too high on average, most of all on nitrides, SiC and diamond, and their differences were worse than predicting none (1.04 against 0.54 J/m²). The dipole is unchecked. Where two metals' barriers were calculated to differ by 0.65 eV or more, the measured difference was typically a third of that, so a ranking of metals is the calculation's, and may not hold in real contacts. The 25 electron barriers that were calculated at 0.6 eV or less, with 1.5 eV or more for holes, were 0.5 eV too low on average. About a fifth of the library was added after this comparison: most of its magnets, ordered alloys and semimetals, every crystal of over 24 atoms, and those with Pr, Nd or a noble gas. Eleven electron barriers with those metals, seven of them Cr's, were then 0.77 eV off, or 0.43 without Cr on BN, which was 2.2 eV too low. Three more were stopped unfinished.", "properties": {"electron barrier": {"bar": "missed, with an error in a change of substrate of 0.63 eV, against a bar of 0.40 and 1.31 for predicting no change", "least_change_taken_as_resolved": "0.65 eV"}, "hole barrier": {"bar": "missed, with an error in a change of substrate of 0.80 eV, against a bar of 0.40 and 1.71 for predicting no change", "least_change_taken_as_resolved": "0.8 eV"}}, "failed": {"a barrier's change between two metals on one substrate": "an error of 0.44 eV, against a bar of 0.40 and 0.38 for predicting no change", "work of separation": "an error in a change of 1.04 J/m², against a bar of 0.45 and 0.54 for predicting no change"}}, "known_limit": "Against measurements of liquid metals on crystals with a gap, this method's works of separation did worse than predicting no change. They are those of ideal, clean faces, and can be many times the measured ones, above all on diamond, SiC and nitrides. Our DFT code often warns that a k-mesh, which is shifted off Γ, lacks the crystal's symmetry. For 107 bulk crystals with that warning, the HSE06 gaps were within 0.1 eV of VASP's. Its effect on the slabs is untested.", "warnings": ["Nothing tests how far the two crystals would react in time, or whether this interface could be grown. Other faces, endings or oxygen contents can give very different values."], "substrate": {"formula": "CuGaTe2", "space_group": "I-42d", "lattice_lengths_A": [6.003, 6.003, 11.971], "face": "(110)", "cells_in_the_ending": 1, "outer_planes_before_relaxing": "CuGaTe₂, CuGaTe₂ at 2.2 Å", "on_the_relaxed_bare_face": "each element's outermost atom lies at a depth of 0.0 Å for Te, 0.9 Å for Ga and 0.9 Å for Cu", "hse06_gap_eV": 1.2, "r2scan_rvv10_gap_without_spin_orbit_coupling_eV": 0.78, "spin_orbit_coupling_included": true, "bare_ionisation_energy_eV": 4.98, "bare_electron_affinity_eV": 3.78}, "film": {"formula": "NbB2", "space_group": "P6/mmm", "lattice_lengths_A": [3.098, 3.098, 3.32], "face": "(10-11)", "cells_in_the_ending": 1, "outer_planes_before_relaxing": "B, Nb at 0.3 Å, B at 0.7 Å, B at 2.1 Å", "on_the_relaxed_bare_face": "each element's outermost atom lies at a depth of 0.0 Å for B and 0.4 Å for Nb", "note": "The lattice lengths are the unstrained crystal's, and the bare levels the strained film's.", "bare_work_function_eV": 4.42}, "fit": "8 cells of NbB₂(10-11) on 2 of CuGaTe₂(110), with [10-1-2] along [1-10], in 101.6 Å² and 232 atoms; the film is strained by −0.5% and −3.4% in the plane and +1.0% along its normal", "values": {"electron_barrier_eV": 0.76, "hole_barrier_eV": 0.44, "work_of_separation_J_per_m2": 1.12, "shortest_distance_across_A": 2.12, "interface_dipole_eV": -0.12}, "standard_errors": {}, "definitions": {"electron_barrier_eV": "The substrate's conduction edge less the Fermi level.", "hole_barrier_eV": "The Fermi level less the substrate's valence edge.", "work_of_separation_J_per_m2": "The energy to part the interface into two relaxed slabs, with the film still strained.", "shortest_distance_across_A": "The shortest distance between an atom of the substrate and one of the film.", "interface_dipole_eV": "How far joining raises the film's levels against the substrate's, from where a common vacuum level puts them."}, "search": ["the learned potential PET-MAD, with D3's dispersion, relaxed 32 placings, and has a work of separation of 1.34 J/m² for this one", "CuGaTe₂ ends, before relaxing and in one cell of its face, in CuGaTe₂, CuGaTe₂ at 2.2 Å", "NbB₂ ends, before relaxing and in one cell of its face, in B, Nb at 0.3 Å, B at 0.7 Å, B at 2.1 Å"], "other_endings": [], "bonding": "shortest distance across 2.12 Å (B–Cu, the film's atom first); contacts within 1.17 times their covalent radii and 0.7 Å of both atoms' shortest: B–Cu 4.9 per nm² at 2.12–2.38 Å, B–Ga 2.0 per nm² at 2.12–2.16 Å, Nb–Te 5.9 per nm² at 2.88–3.13 Å", "structure": {"cell_A": [[4.911, 6.925, 0.0], [-9.765, 6.925, 0.0], [0.0, 0.0, 48.0]], "symbols": "Te Cu Ga Te Te Cu Ga Te Te Cu Ga Te Te Cu Ga Te Te Cu Ga Te Te Cu Ga Te Te Cu Ga Te Te Cu Ga Te Te Cu Ga Te Te Cu Ga Te Te Cu Ga Te Te Cu Ga Te Te Cu Ga Te Te Cu Ga Te Te Cu Ga Te Te Cu Ga Te Te Cu Ga Te Te Cu Ga Te Te Cu Ga Te Te Cu Ga Te Te Cu Ga Te Te Cu Ga Te B Nb B B Nb B B Nb B B Nb B B Nb B B Nb B B Nb B B Nb B B Nb B B Nb B B Nb B B Nb B B Nb B B Nb B B Nb B B Nb B B Nb B B Nb B B Nb B B Nb B B Nb B B Nb B B Nb B B Nb B B Nb B B Nb B B Nb B B Nb B B Nb B B Nb B B Nb B B Nb B B Nb B B Nb B B Nb B B Nb B B Nb B B Nb B B Nb B B Nb B B Nb B B Nb B B Nb B B Nb B B Nb B B Nb B B Nb B B Nb B", "substrate_atoms": 88, "positions_from_the_learned_potential_A": [[-0.09, 2.7, 6.85], [2.1, 3.82, 7.54], [4.43, 7.13, 7.51], [2.34, 6.11, 6.57], [-6.1, 9.44, 9.02], [1.43, 6.84, 8.86], [-3.67, 10.45, 9.05], [-1.1, 6.15, 9.11], [2.49, 6.08, 11.1], [-0.0, 0.01, 11.16], [-7.31, 10.37, 11.16], [-0.03, 2.58, 11.21], [-1.23, 6.02, 13.24], [-1.21, 3.46, 13.29], [-6.1, 6.92, 13.29], [-6.06, 9.56, 13.34], [0.04, 2.64, 15.36], [2.46, 3.46, 15.41], [0.0, 0.0, 15.41], [2.43, 6.02, 15.46], [-6.12, 9.48, 17.48], [-6.1, 6.92, 17.53], [-1.21, 3.46, 17.53], [-1.18, 6.1, 17.58], [2.49, 6.1, 19.6], [0.0, 0.0, 19.65], [2.46, 3.46, 19.65], [-0.02, 2.56, 19.7], [-1.23, 6.02, 21.73], [-1.21, 3.46, 21.78], [-6.1, 6.92, 21.78], [-6.06, 9.56, 21.83], [0.15, 2.58, 23.76], [-7.2, 10.32, 24.0], [-4.84, 13.8, 23.96], [2.45, 5.96, 23.91], [-6.1, 9.41, 26.13], [1.12, 6.98, 25.82], [-1.25, 3.43, 25.76], [-1.23, 6.03, 26.09], [2.41, 6.13, 27.82], [-4.98, 13.68, 28.67], [2.35, 3.57, 28.21], [-0.18, 2.56, 28.01], [-2.51, 9.63, 6.85], [-5.24, 3.82, 7.54], [-2.91, 7.13, 7.51], [-5.0, 6.11, 6.57], [1.24, 9.44, 9.02], [-5.91, 6.84, 8.86], [-1.24, 3.53, 9.05], [-8.44, 6.15, 9.11], [-4.85, 6.08, 11.1], [-2.43, 6.94, 11.16], [0.03, 10.37, 11.16], [-2.46, 9.5, 11.21], [-3.66, 12.94, 13.24], [-3.64, 10.39, 13.29], [1.24, 6.92, 13.29], [-3.63, 2.64, 13.34], [-2.39, 9.56, 15.36], [0.03, 10.39, 15.41], [-2.43, 6.92, 15.41], [-4.9, 6.02, 15.46], [1.22, 9.48, 17.48], [1.24, 6.92, 17.53], [-3.64, 10.39, 17.53], [-8.52, 6.1, 17.58], [-4.85, 6.1, 19.6], [-2.43, 6.92, 19.65], [0.03, 10.39, 19.65], [-2.45, 9.48, 19.7], [-3.66, 12.94, 21.73], [-3.64, 10.39, 21.78], [1.24, 6.92, 21.78], [-3.63, 2.64, 21.83], [-2.45, 9.57, 23.85], [-0.05, 10.42, 23.83], [-2.45, 6.94, 23.91], [-4.93, 6.03, 23.95], [1.23, 9.49, 25.81], [-6.19, 6.88, 25.99], [-3.66, 10.4, 26.05], [-8.59, 6.1, 26.26], [-4.97, 5.9, 28.08], [-2.48, 6.68, 28.3], [0.46, 10.08, 28.28], [-2.12, 9.26, 27.86], [-1.41, 10.88, 41.43], [-3.66, 10.3, 41.02], [-7.18, 5.34, 41.0], [-6.56, 6.22, 39.37], [-1.48, 10.79, 39.01], [-5.01, 5.82, 38.67], [-3.12, 11.07, 37.27], [-6.65, 6.1, 36.92], [-1.59, 10.64, 36.57], [-5.85, 4.63, 35.16], [-3.24, 10.91, 34.82], [-6.77, 5.94, 34.46], [-2.44, 9.45, 33.07], [-5.96, 4.48, 32.73], [-3.33, 10.78, 32.36], [-2.7, 11.68, 30.75], [-2.55, 9.32, 30.68], [-6.06, 4.34, 30.37], [-3.86, 12.62, 41.43], [-6.1, 12.03, 41.02], [-9.63, 7.07, 41.0], [-9.0, 7.95, 39.37], [-3.92, 12.53, 39.01], [-7.45, 7.55, 38.67], [-5.56, 12.8, 37.27], [-9.09, 7.83, 36.92], [-4.03, 12.37, 36.57], [-8.29, 6.36, 35.16], [-5.68, 12.64, 34.82], [-9.2, 7.66, 34.45], [-4.88, 11.18, 33.07], [-8.41, 6.21, 32.69], [-5.79, 12.5, 32.36], [-5.13, 13.4, 30.87], [-4.97, 11.03, 30.72], [-8.48, 6.1, 30.24], [-5.09, 8.29, 41.43], [-7.34, 7.7, 41.02], [-5.95, 9.67, 41.0], [-5.32, 10.55, 39.37], [-5.15, 8.2, 39.01], [-3.77, 10.15, 38.67], [-6.8, 8.47, 37.27], [-5.41, 10.43, 36.92], [-5.27, 8.04, 36.57], [-4.62, 8.96, 35.16], [-6.91, 8.31, 34.81], [-5.53, 10.27, 34.47], [-6.12, 6.84, 33.05], [-4.72, 8.8, 32.74], [-7.0, 8.17, 32.35], [-6.35, 9.05, 30.81], [-6.17, 6.69, 30.66], [-4.79, 8.7, 30.33], [3.47, 7.42, 41.43], [1.22, 6.84, 41.02], [-2.3, 1.87, 41.0], [-1.67, 2.76, 39.37], [3.4, 7.33, 39.01], [-0.12, 2.36, 38.67], [1.76, 7.6, 37.27], [-1.76, 2.63, 36.92], [3.29, 7.18, 36.57], [-0.97, 1.17, 35.16], [1.64, 7.44, 34.81], [-1.88, 2.47, 34.46], [2.44, 5.99, 33.06], [-1.08, 1.01, 32.71], [1.55, 7.31, 32.34], [2.19, 8.23, 30.76], [2.33, 5.87, 30.66], [-1.16, 0.9, 30.36], [-7.53, 10.02, 41.43], [-0.01, 2.51, 41.02], [1.37, 4.47, 41.0], [2.0, 5.36, 39.37], [-7.6, 9.93, 39.01], [-6.21, 11.88, 38.67], [0.53, 3.27, 37.27], [1.91, 5.23, 36.92], [-7.71, 9.77, 36.57], [-7.06, 10.69, 35.16], [0.41, 3.11, 34.81], [1.8, 5.07, 34.46], [-8.55, 8.57, 33.05], [-7.16, 10.54, 32.71], [0.32, 2.98, 32.36], [0.98, 3.9, 30.87], [-8.65, 8.44, 30.68], [-7.24, 10.39, 30.28], [1.03, 9.15, 41.43], [-1.22, 8.57, 41.02], [-4.74, 3.61, 41.0], [-4.12, 4.49, 39.37], [0.96, 9.06, 39.01], [-2.57, 4.09, 38.67], [-0.68, 9.33, 37.27], [-4.2, 4.37, 36.92], [0.85, 8.91, 36.57], [-3.41, 2.9, 35.16], [-0.79, 9.17, 34.81], [-4.32, 4.2, 34.46], [0.0, 7.71, 33.05], [-3.52, 2.75, 32.68], [-0.9, 9.03, 32.36], [-0.26, 9.95, 30.88], [-0.1, 7.56, 30.69], [-3.64, 2.62, 30.18], [-0.21, 4.83, 41.43], [-2.46, 4.24, 41.02], [-1.07, 6.2, 41.0], [-0.44, 7.09, 39.37], [-0.27, 4.74, 39.01], [1.11, 6.69, 38.67], [-1.92, 5.01, 37.27], [-0.53, 6.96, 36.92], [-0.38, 4.58, 36.57], [0.26, 5.49, 35.16], [-2.03, 4.85, 34.81], [-0.64, 6.8, 34.46], [-1.23, 3.38, 33.05], [0.16, 5.34, 32.73], [-2.12, 4.7, 32.35], [-1.47, 5.61, 30.79], [-1.29, 3.25, 30.66], [0.09, 5.23, 30.35], [-2.65, 6.56, 41.43], [-4.9, 5.97, 41.02], [-3.51, 7.93, 41.0], [-2.88, 8.82, 39.37], [-2.71, 6.47, 39.01], [-1.33, 8.42, 38.67], [-4.36, 6.74, 37.27], [-2.97, 8.69, 36.92], [-2.83, 6.31, 36.57], [-2.18, 7.22, 35.16], [-4.47, 6.57, 34.81], [-3.08, 8.53, 34.47], [-3.67, 5.11, 33.05], [-2.28, 7.07, 32.72], [-4.57, 6.44, 32.36], [-3.91, 7.37, 30.9], [-3.77, 5.01, 30.65], [-2.37, 6.97, 30.34]], "relaxed_positions_A": [[-0.09, 2.7, 6.85], [2.1, 3.82, 7.54], [4.43, 7.13, 7.51], [2.34, 6.11, 6.57], [-6.1, 9.44, 9.02], [1.43, 6.84, 8.86], [-3.67, 10.45, 9.05], [-1.1, 6.15, 9.11], [2.49, 6.08, 11.1], [0.0, 0.01, 11.16], [-7.31, 10.37, 11.16], [-0.03, 2.58, 11.21], [-1.23, 6.02, 13.24], [-1.21, 3.46, 13.29], [-6.1, 6.92, 13.29], [-6.06, 9.56, 13.34], [0.04, 2.64, 15.36], [2.46, 3.46, 15.41], [0.0, 0.0, 15.41], [2.43, 6.02, 15.46], [-6.12, 9.48, 17.48], [-6.1, 6.92, 17.53], [-1.21, 3.46, 17.53], [-1.18, 6.1, 17.58], [2.49, 6.1, 19.6], [0.0, 0.0, 19.65], [2.46, 3.46, 19.65], [-0.02, 2.56, 19.7], [-1.23, 6.02, 21.73], [-1.21, 3.46, 21.78], [-6.1, 6.92, 21.78], [-6.06, 9.56, 21.83], [0.16, 2.57, 23.74], [-7.2, 10.31, 24.01], [-4.82, 13.79, 23.96], [2.46, 5.94, 23.9], [-6.09, 9.41, 26.14], [1.13, 6.95, 25.79], [-1.24, 3.38, 25.75], [-1.19, 5.98, 26.09], [2.45, 6.19, 27.82], [-4.9, 13.7, 28.64], [2.36, 3.64, 28.16], [-0.16, 2.54, 28.03], [-2.51, 9.63, 6.85], [-5.24, 3.82, 7.54], [-2.91, 7.13, 7.51], [-5.0, 6.11, 6.57], [1.24, 9.44, 9.02], [-5.91, 6.84, 8.86], [-1.24, 3.53, 9.05], [-8.44, 6.15, 9.11], [-4.85, 6.08, 11.1], [-2.43, 6.94, 11.16], [0.03, 10.37, 11.16], [-2.46, 9.5, 11.21], [-3.66, 12.94, 13.24], [-3.64, 10.39, 13.29], [1.24, 6.92, 13.29], [-3.63, 2.64, 13.34], [-2.39, 9.56, 15.36], [0.03, 10.39, 15.41], [-2.43, 6.92, 15.41], [-4.9, 6.02, 15.46], [1.22, 9.48, 17.48], [1.24, 6.92, 17.53], [-3.64, 10.39, 17.53], [-8.52, 6.1, 17.58], [-4.85, 6.1, 19.6], [-2.43, 6.92, 19.65], [0.03, 10.39, 19.65], [-2.45, 9.48, 19.7], [-3.66, 12.94, 21.73], [-3.64, 10.39, 21.78], [1.24, 6.92, 21.78], [-3.63, 2.64, 21.83], [-2.45, 9.56, 23.86], [-0.06, 10.4, 23.82], [-2.43, 6.92, 23.93], [-4.91, 6.0, 23.92], [1.23, 9.47, 25.8], [-6.16, 6.88, 25.93], [-3.63, 10.4, 26.09], [-8.55, 6.11, 26.23], [-4.98, 5.9, 28.07], [-2.46, 6.57, 28.28], [0.44, 10.11, 28.24], [-2.13, 9.2, 27.88], [-1.46, 10.88, 41.48], [-3.71, 10.3, 41.07], [-7.23, 5.33, 41.05], [-6.61, 6.22, 39.42], [-1.53, 10.79, 39.06], [-5.06, 5.82, 38.72], [-3.17, 11.06, 37.32], [-6.7, 6.09, 36.96], [-1.64, 10.63, 36.61], [-5.9, 4.62, 35.21], [-3.28, 10.92, 34.86], [-6.81, 5.95, 34.5], [-2.46, 9.48, 33.11], [-5.99, 4.51, 32.8], [-3.36, 10.81, 32.4], [-2.72, 11.73, 30.7], [-2.55, 9.39, 30.72], [-6.05, 4.41, 30.46], [-3.91, 12.61, 41.48], [-6.15, 12.03, 41.07], [-9.68, 7.07, 41.05], [-9.05, 7.95, 39.42], [-3.97, 12.52, 39.06], [-7.5, 7.55, 38.72], [-5.61, 12.79, 37.32], [-9.14, 7.83, 36.96], [-4.08, 12.37, 36.61], [-8.34, 6.36, 35.21], [-5.71, 12.64, 34.86], [-9.24, 7.67, 34.49], [-4.91, 11.2, 33.09], [-8.43, 6.25, 32.71], [-5.8, 12.53, 32.39], [-5.15, 13.45, 30.85], [-4.97, 11.09, 30.75], [-8.5, 6.15, 30.25], [-5.14, 8.28, 41.48], [-7.39, 7.7, 41.07], [-6.0, 9.66, 41.05], [-5.37, 10.55, 39.42], [-5.2, 8.19, 39.06], [-3.82, 10.14, 38.72], [-6.85, 8.47, 37.32], [-5.46, 10.42, 36.96], [-5.32, 8.04, 36.61], [-4.67, 8.95, 35.21], [-6.96, 8.32, 34.86], [-5.57, 10.27, 34.49], [-6.15, 6.87, 33.08], [-4.75, 8.83, 32.77], [-7.03, 8.2, 32.37], [-6.36, 9.1, 30.79], [-6.18, 6.74, 30.69], [-4.8, 8.74, 30.37], [3.42, 7.42, 41.48], [1.17, 6.83, 41.07], [-2.35, 1.87, 41.05], [-1.72, 2.76, 39.42], [3.35, 7.33, 39.06], [-0.17, 2.35, 38.72], [1.71, 7.6, 37.32], [-1.81, 2.63, 36.96], [3.24, 7.17, 36.61], [-1.02, 1.16, 35.21], [1.6, 7.45, 34.86], [-1.92, 2.48, 34.5], [2.43, 6.03, 33.1], [-1.11, 1.05, 32.78], [1.53, 7.35, 32.38], [2.17, 8.28, 30.77], [2.33, 5.93, 30.72], [-1.17, 0.96, 30.42], [-7.58, 10.02, 41.48], [-0.06, 2.51, 41.07], [1.32, 4.47, 41.05], [1.95, 5.35, 39.42], [-7.65, 9.93, 39.06], [-6.26, 11.88, 38.72], [0.48, 3.27, 37.32], [1.86, 5.23, 36.96], [-7.76, 9.77, 36.61], [-7.11, 10.68, 35.21], [0.37, 3.11, 34.85], [1.75, 5.07, 34.48], [-8.58, 8.61, 33.09], [-7.2, 10.56, 32.74], [0.29, 3.02, 32.38], [0.96, 3.95, 30.89], [-8.67, 8.5, 30.73], [-7.26, 10.44, 30.28], [0.98, 9.15, 41.48], [-1.27, 8.57, 41.07], [-4.79, 3.6, 41.05], [-4.17, 4.49, 39.42], [0.91, 9.06, 39.06], [-2.62, 4.09, 38.72], [-0.73, 9.33, 37.32], [-4.25, 4.36, 36.96], [0.8, 8.9, 36.61], [-3.46, 2.89, 35.21], [-0.84, 9.17, 34.86], [-4.36, 4.2, 34.5], [-0.03, 7.73, 33.07], [-3.54, 2.79, 32.72], [-0.91, 9.07, 32.4], [-0.27, 9.99, 30.92], [-0.12, 7.61, 30.73], [-3.68, 2.65, 30.18], [-0.26, 4.82, 41.48], [-2.51, 4.24, 41.07], [-1.12, 6.2, 41.05], [-0.49, 7.08, 39.42], [-0.32, 4.73, 39.06], [1.06, 6.68, 38.72], [-1.97, 5.0, 37.32], [-0.58, 6.96, 36.96], [-0.43, 4.58, 36.61], [0.21, 5.49, 35.21], [-2.06, 4.86, 34.87], [-0.68, 6.81, 34.5], [-1.26, 3.42, 33.09], [0.14, 5.37, 32.77], [-2.16, 4.72, 32.42], [-1.48, 5.68, 30.25], [-1.31, 3.33, 30.68], [0.1, 5.29, 30.36], [-2.7, 6.55, 41.48], [-4.95, 5.97, 41.07], [-3.56, 7.93, 41.05], [-2.93, 8.81, 39.42], [-2.76, 6.46, 39.06], [-1.38, 8.41, 38.72], [-4.41, 6.73, 37.32], [-3.02, 8.69, 36.96], [-2.88, 6.31, 36.61], [-2.23, 7.22, 35.21], [-4.52, 6.57, 34.85], [-3.12, 8.53, 34.49], [-3.69, 5.15, 33.09], [-2.31, 7.1, 32.76], [-4.58, 6.47, 32.39], [-3.93, 7.41, 30.91], [-3.75, 5.07, 30.7], [-2.38, 7.05, 30.34]], "largest_force_eV_per_A": 0.078}, "run_times": ["structure search with the learned potential PET-MAD and D3 (232 atoms): 547 s on 16 vCPUs (AMD EPYC).", "r²SCAN+rVV10 potentials and edges of a bulk crystal in our DFT code (8 atoms): 8 s on 16 vCPUs (AMD EPYC).", "HSE06 band edges of a bulk crystal in our DFT code (8 atoms): 24 s on 16 vCPUs (Intel Xeon).", "r²SCAN+rVV10 relaxation of a slab in our DFT code, 3 runs (88 to 232 atoms): 88 to 843 s each on 16 vCPUs (AMD EPYC).", "r²SCAN+rVV10 single point of a slab in our DFT code (232 atoms): 437 s on 60 vCPUs (AMD EPYC).", "r²SCAN+rVV10 single point of a slab in our DFT code, 2 runs (88 to 144 atoms): 123 to 294 s each on 16 vCPUs (AMD EPYC, Intel Xeon)."]}